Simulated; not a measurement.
{"material": "Pnnm CuSe₂(101) on I-42d MgGeAs₂(001)", "family": "metals on semiconductors and insulators", "design": {"substrate": "MgGeAs2", "film": "CuSe2", "fit": 1}, "method": "One abrupt interface between two stoichiometric slabs in vacuum, at 0 K, with the film strained to the substrate. Indices are on the axes of each space group's standard setting. Each crystal was relaxed beforehand in r²SCAN+rVV10 in VASP. The learned potential PET-MAD ranked its faces and endings, and with D3 chose the arrangement, and but for magnetic metals and some other magnets set the film's thinning and inner displacements and each slab's far face, which DFT holds as they are. r²SCAN+rVV10 in our DFT code (PAW, 480 eV, dipole correction) relaxed up to 6 Å on each side of the interface, and the same atoms of each slab alone, for up to three pairs of endings. The values are those of the pair with the highest work of separation less the cost of its two cuts, which is the potential's less what the bare slabs gain in DFT. Band edges are those of the unstrained bulk crystals in HSE06, plus any spin–orbit shift from r²SCAN in VASP, lined up by the atoms' potentials in each slab's middle, and followed to the interface along any field there.", "check_against_measurements": {"summary": "The barriers were compared with published measurements on 249 pairs, whatever face was measured and with a pair's two barriers related by its measured gap, and were 0.45 eV off for electrons and 0.53 for holes (root mean square), with the largest misses on wide gaps. Their differences between two substrates under one metal beat predicting none, though for electrons only narrowly without the gaps of over 5 eV, but those between two metals on one substrate didn't: they were 0.44 eV off against 0.38, though 70% of those measured at 0.2 eV or more had the right sign. The works were compared with those of 62 pairs, mostly from liquid drops on ceramics or glass and then raised by 28% (the median by which the solid metals' calculated surface energies exceed their liquids' measured surface tensions), and were 0.76 J/m² too high on average, most of all on nitrides, SiC and diamond, and their differences were worse than predicting none (1.04 against 0.54 J/m²). The dipole is unchecked. Where two metals' barriers were calculated to differ by 0.65 eV or more, the measured difference was typically a third of that, so a ranking of metals is the calculation's, and may not hold in real contacts. The 25 electron barriers that were calculated at 0.6 eV or less, with 1.5 eV or more for holes, were 0.5 eV too low on average. About a fifth of the library was added after this comparison: most of its magnets, ordered alloys and semimetals, every crystal of over 24 atoms, and those with Pr, Nd or a noble gas. Eleven electron barriers with those metals, seven of them Cr's, were then 0.77 eV off, or 0.43 without Cr on BN, which was 2.2 eV too low. Three more were stopped unfinished.", "properties": {"electron barrier": {"bar": "missed, with an error in a change of substrate of 0.63 eV, against a bar of 0.40 and 1.31 for predicting no change", "least_change_taken_as_resolved": "0.65 eV"}, "hole barrier": {"bar": "missed, with an error in a change of substrate of 0.80 eV, against a bar of 0.40 and 1.71 for predicting no change", "least_change_taken_as_resolved": "0.8 eV"}}, "failed": {"a barrier's change between two metals on one substrate": "an error of 0.44 eV, against a bar of 0.40 and 0.38 for predicting no change", "work of separation": "an error in a change of 1.04 J/m², against a bar of 0.45 and 0.54 for predicting no change"}}, "known_limit": "Against measurements of liquid metals on crystals with a gap, this method's works of separation did worse than predicting no change. They are those of ideal, clean faces, and can be many times the measured ones, above all on diamond, SiC and nitrides. Our DFT code often warns that a k-mesh, which is shifted off Γ, lacks the crystal's symmetry. For 107 bulk crystals with that warning, the HSE06 gaps were within 0.1 eV of VASP's. Its effect on the slabs is untested.", "warnings": ["Nothing tests how far the two crystals would react in time, or whether this interface could be grown. Other faces, endings or oxygen contents can give very different values."], "caution": "Some of these results are doubtful; see the notes after them.", "substrate": {"formula": "MgGeAs2", "space_group": "I-42d", "lattice_lengths_A": [5.944, 5.944, 11.071], "face": "(001)", "cells_in_the_ending": 1, "outer_planes_before_relaxing": "As, MgGe at 1.4 Å, As₂ at 2.8 Å (the cut goes through a plane of As₂, and leaves it partly filled, with As)", "on_the_relaxed_bare_face": "each element's outermost atom lies at a depth of 0.0 Å for As, 1.2 Å for Mg and 1.6 Å for Ge", "hse06_gap_eV": 1.51, "r2scan_rvv10_gap_without_spin_orbit_coupling_eV": 1.25, "spin_orbit_coupling_included": true, "bare_ionisation_energy_eV": 5.52, "bare_electron_affinity_eV": 4.0}, "film": {"formula": "CuSe2", "space_group": "Pnnm", "lattice_lengths_A": [5.006, 6.195, 3.737], "face": "(101)", "cells_in_the_ending": 1, "outer_planes_before_relaxing": "Se₂, Cu₂ at 0.6 Å, Se₂ at 1.1 Å, Se₂ at 3.0 Å", "on_the_relaxed_bare_face": "each element's outermost atom lies at a depth of 0.0 Å for Se and 0.9 Å for Cu", "note": "The lattice lengths are the unstrained crystal's, and the bare levels the strained film's.", "bare_work_function_eV": 5.12}, "fit": "1 cell of CuSe₂(101) on 1 of MgGeAs₂(001), with [10-1] along [100], in 35.3 Å² and 56 atoms; the film is strained by −4.0% and −4.9% in the plane and +7.4% along its normal", "values": {"electron_barrier_eV": 1.12, "hole_barrier_eV": 0.39, "work_of_separation_J_per_m2": 1.31, "shortest_distance_across_A": 2.38, "interface_dipole_eV": -0.0}, "standard_errors": {}, "definitions": {"electron_barrier_eV": "The substrate's conduction edge less the Fermi level.", "hole_barrier_eV": "The Fermi level less the substrate's valence edge.", "work_of_separation_J_per_m2": "The energy to part the interface into two relaxed slabs, with the film still strained.", "shortest_distance_across_A": "The shortest distance between an atom of the substrate and one of the film.", "interface_dipole_eV": "How far joining raises the film's levels against the substrate's, from where a common vacuum level puts them."}, "search": ["the learned potential PET-MAD, with D3's dispersion, relaxed 64 placings, and has a work of separation of 1.35 J/m² for this one", "MgGeAs₂ ends, before relaxing and in one cell of its face, in As, MgGe at 1.4 Å, As₂ at 2.8 Å (the cut goes through a plane of As₂, and leaves it partly filled, with As)", "CuSe₂ ends, before relaxing and in one cell of its face, in Se₂, Cu₂ at 0.6 Å, Se₂ at 1.1 Å, Se₂ at 3.0 Å"], "other_endings": [], "bonding": "shortest distance across 2.38 Å (Se–Ge, the film's atom first); contacts within 1.17 times their covalent radii and 0.7 Å of both atoms' shortest: Se–Ge 2.8 per nm² at 2.38 Å, Se–As 5.7 per nm² at 2.41–2.49 Å, Se–Mg 5.7 per nm² at 2.55–2.76 Å", "structure": {"cell_A": [[5.944, 0.0, 0.0], [0.0, 5.944, 0.0], [0.0, 0.0, 48.0]], "symbols": "As Mg Ge As As Mg Ge As As Mg Ge As As Mg Ge As As Mg Ge As As Mg Ge As As Mg Ge As As Mg Ge As Se Se Cu Cu Se Se Se Se Cu Cu Se Se Se Se Cu Cu Se Se Se Se Cu Cu Se Se", "substrate_atoms": 32, "positions_from_the_learned_potential_A": [[3.68, 4.07, 6.72], [5.73, 3.31, 8.06], [3.32, 5.51, 8.43], [1.44, 4.6, 9.61], [4.55, 1.36, 9.5], [2.98, 2.93, 10.94], [0.0, 0.03, 11.02], [1.34, 1.49, 12.37], [4.61, 4.46, 12.37], [2.97, 0.0, 13.75], [0.0, 2.97, 13.75], [4.46, 1.63, 15.14], [1.49, 4.31, 15.14], [0.0, 0.0, 16.52], [2.97, 2.97, 16.52], [4.31, 4.46, 17.91], [1.63, 1.49, 17.91], [0.0, 2.97, 19.29], [2.97, 0.0, 19.29], [1.49, 4.61, 20.67], [4.46, 1.34, 20.67], [2.97, 2.97, 22.06], [0.0, 0.0, 22.06], [1.36, 1.49, 23.44], [4.55, 4.48, 23.43], [3.02, 0.07, 24.92], [5.9, 2.97, 24.76], [4.69, 1.55, 26.33], [1.4, 4.35, 26.11], [0.16, 5.47, 28.2], [3.03, 3.01, 27.29], [1.76, 1.68, 28.94], [5.17, 0.3, 41.28], [2.2, 1.85, 41.27], [4.4, 2.45, 40.43], [1.43, 5.64, 40.43], [3.71, 4.8, 40.12], [0.73, 3.29, 40.12], [1.31, 0.3, 37.96], [4.29, 1.85, 37.96], [0.6, 2.58, 37.4], [3.57, 5.52, 37.42], [5.82, 4.82, 36.78], [2.85, 3.28, 36.79], [3.33, 0.27, 34.63], [0.41, 1.8, 34.72], [2.63, 2.59, 34.33], [5.61, 5.62, 33.82], [1.98, 4.78, 33.32], [4.87, 3.29, 33.65], [4.92, 0.16, 31.36], [3.01, 1.67, 31.09], [5.09, 2.74, 31.38], [3.03, 4.44, 31.05], [3.65, 4.9, 28.58], [0.82, 3.61, 30.06]], "relaxed_positions_A": [[3.68, 4.07, 6.72], [5.73, 3.31, 8.06], [3.32, 5.51, 8.43], [1.44, 4.6, 9.61], [4.55, 1.36, 9.5], [2.98, 2.93, 10.94], [0.0, 0.03, 11.02], [1.34, 1.49, 12.37], [4.61, 4.46, 12.37], [2.97, 0.0, 13.75], [0.0, 2.97, 13.75], [4.46, 1.63, 15.14], [1.49, 4.31, 15.14], [0.0, 0.0, 16.52], [2.97, 2.97, 16.52], [4.31, 4.46, 17.91], [1.63, 1.49, 17.91], [0.0, 2.97, 19.29], [2.97, 0.0, 19.29], [1.49, 4.61, 20.67], [4.46, 1.34, 20.67], [2.97, 2.97, 22.06], [0.0, 0.0, 22.06], [1.35, 1.49, 23.44], [4.55, 4.48, 23.43], [3.03, 0.08, 24.9], [5.9, 2.97, 24.77], [4.68, 1.56, 26.35], [1.41, 4.36, 26.1], [0.13, 5.52, 28.14], [3.02, 3.02, 27.32], [1.73, 1.7, 28.97], [5.19, 0.27, 41.33], [2.22, 1.82, 41.32], [4.42, 2.42, 40.48], [1.45, 5.61, 40.48], [3.73, 4.77, 40.17], [0.75, 3.26, 40.17], [1.33, 0.27, 38.01], [4.31, 1.82, 38.01], [0.62, 2.55, 37.45], [3.59, 5.49, 37.47], [5.84, 4.79, 36.83], [2.87, 3.25, 36.84], [3.35, 0.26, 34.65], [0.44, 1.77, 34.76], [2.66, 2.6, 34.32], [5.62, 5.62, 33.8], [1.99, 4.79, 33.31], [4.9, 3.29, 33.69], [4.92, 0.2, 31.38], [2.97, 1.77, 31.14], [5.1, 2.71, 31.41], [3.1, 4.38, 31.0], [3.63, 4.93, 28.6], [0.78, 3.64, 30.04]], "largest_force_eV_per_A": 0.015}, "notes_on_the_results": {"warnings": ["MgGeAs₂'s bare levels, and so the dipole, are those of its partly filled plane, and may be far from a real surface's. So may the line-up, where the crystals hardly bond.", "The joined cell has rearranged, moving an atom of Se in CuSe₂ by 1.8 Å, and another search could end elsewhere.", "The crystals have begun to react or mix, and the values include that. These atoms have lost at least half of their shortest bonds to their own crystal, and are bonded to the other: 1 Se of CuSe₂ (from Cu to Ge).", "In the joined cell, through much of the slab of CuSe₂, some distances between neighbours have changed by about 0.5 Å beyond any strain, so it may no longer have the structure that is named."]}, "run_times": ["structure search with the learned potential PET-MAD and D3 (56 atoms): 317 s on 16 vCPUs (AMD EPYC).", "r²SCAN+rVV10 potentials and edges of a bulk crystal in our DFT code (8 atoms): 6 s on 16 vCPUs (AMD EPYC).", "HSE06 band edges of a bulk crystal in our DFT code (8 atoms): 21 s on 16 vCPUs (AMD EPYC).", "r²SCAN+rVV10 relaxation of a slab in our DFT code, 3 runs (24 to 56 atoms): 52 to 568 s each on 16 vCPUs (AMD EPYC, Intel Xeon).", "r²SCAN+rVV10 single point of a slab in our DFT code, 3 runs (24 to 56 atoms): 34 to 198 s each on 16 vCPUs (AMD EPYC, Intel Xeon)."]}